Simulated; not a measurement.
{"series": "Pairs of La on a site of Hf with a defect on a site of O in zircon-type HfSiO4, at the charge +1", "what_changes": "the partner", "about": "These values are gathered from the members' own records, and the series may have further members that aren't given here. A pair of members is compared in the methods that have both. The methods disagree on it if two put it in opposite orders, each by more than any stated margin, and it's otherwise too close to tell if one is within that margin. Signs are counted likewise. A percentage is null where the mean size is within the margin. Agreement between methods doesn't show that they're right.", "quantities": [{"quantity": "the relaxation volume with the Fermi level tied to the conduction band's edge, in Å³", "methods_and_checks": ["Plane-wave PAW DFT, from supercells' stresses, with each method on its own lattice. Against measurements, and as a share of their mean size, HSE06 missed the volumes of 12 dopants in Si, Ge, GaAs and diamond by 20% on average, the pressure shifts of 16 levels in Si, Ge, GaAs and InP by 19%, and the traceless dipoles of 6 defects in Si and diamond by 26%, with every clear sign right. Most of those levels' shifts are largely the band's own. No other host was checked, and so no oxide or nitride."], "members": [{"member": "F on a site of O", "HSE06": 22.4, "DD-r²SCAN": 22.2, "HSEsol": 21.2}, {"member": "a vacancy of O", "HSE06": 18.0, "DD-r²SCAN": 17.5, "r²SCAN": 17.5}], "agreement": {"margin": 0.7, "all methods": {"on_each_member's_sign": {"agree": 2, "disagree": 0}, "on_each_pair's_order": {"agree": 1, "disagree": 0}}, "DD-r²SCAN against HSE06": {"on_each_member's_sign": {"agree": 2, "disagree": 0}, "on_each_pair's_order": {"agree": 1, "disagree": 0}, "mean_difference": -0.35, "mean_absolute_difference_as_percent_of_the_mean_size": 1.7, "mean_absolute_difference_in_changes_between_members_as_percent_of_their_mean_size": 6.8}}}]}